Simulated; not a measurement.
{"formula": "LaCu2Al4Si", "space_group": "P4/nmm", "property": "orbital make-up of the electronic states", "method": {"name": "r²SCAN, with Löwdin's projections of the states", "program": "our DFT code", "known_error": "In our tests on 61 crystals, our DFT code and VASP agreed within 0.05 eV on a centre and 1 point on a share nine times in ten, but another choice of orbitals often changes a share by 10 to 60% of itself, and typically moves a centre by 0.1 eV, or by 0.3 for an early metal's d and 0.7 for a metal's p."}, "notes": ["Our DFT code projects the states on free atoms' orbitals, made orthogonal by Löwdin's method, and our own script averages over energy, so counts and shares are approximate.", "A shell's centre is the mean energy of the middle 80% of its filled states, over all its element's atoms, and its marks are the means around their 10% and 90% points. Its count includes its share of the bonds, so a formally empty shell has one too.", "Energies are from the Fermi level, and states are counted down to −12 eV, or −17 for La 5d, Al 3p and Si 3p. A shell may have gaps between its marks, so its centre is a mean and needn't be a level. Weight in a distant band can pull a mark far out, and the centre too.", "Densities of states are of both spins, and are converged to about 5%, except beside narrow peaks and in dips. Those at the Fermi level are averaged over about 0.1 eV, so beside a steep edge they take in its tail.", "The rest of the states lies in shells that aren't named, such as most elements' outer s, or in no orbital, as between the atoms. Most metals' empty p shells aren't projected on, so their neighbours' counts and shares take in part of that weight.", "The d shell of La is wide enough to take in part of the neighbours' states, so its weight in the filled states and at the Fermi level can be too high.", "The f shell of La is empty in the free atom, so its count is mixed in from other states, and its weight in the filled states and at the Fermi level depends much on the projection."], "structure": {"origin_choice": 2, "cell": {"a": 5.933, "c": 7.94}, "sites": [["La", "2a", 0.75, 0.25, 0], ["Cu", "2b", 0.75, 0.25, 0.5], ["Cu", "2c", 0.25, 0.25, 0.1502], ["Al", "8j", 0.0065, 0.0065, 0.3274], ["Si", "2c", 0.25, 0.25, 0.8578]], "relaxed_in": "r²SCAN", "starting_structure": "a guess, made by putting other elements into another crystal's structure, and relaxing or resizing it with learned potentials"}, "values": {"filled_shells": {"La 5d": {"electrons_per_atom": 2.4, "centre_eV": -2.8, "lower_mark_eV": -7.1, "upper_mark_eV": -0.6}, "La 4f": {"electrons_per_atom": 0.2, "centre_eV": -1.92, "lower_mark_eV": -5.0, "upper_mark_eV": -0.2}, "Cu 3d": {"electrons_per_atom": 9.7, "centre_eV": -4.24, "lower_mark_eV": -5.1, "upper_mark_eV": -3.3}, "Al 3p": {"electrons_per_atom": 2.2, "centre_eV": -3.76, "lower_mark_eV": -8.2, "upper_mark_eV": -1.0}, "Si 3p": {"electrons_per_atom": 3.0, "centre_eV": -3.41, "lower_mark_eV": -6.3, "upper_mark_eV": -1.3}}, "states_at_the_fermi_level_per_eV_per_atom": 0.21, "mean_states_per_eV_per_atom_in_ranges_from_the_fermi_level": {"−1.5 to 0 eV": 0.31, "−0.3 to 0 eV": 0.2, "0 to 0.3 eV": 0.23, "0 to 1.5 eV": 0.35}, "shares_at_the_fermi_level_percent": {"Al 3p": 35, "La 5d": 16, "Si 3p": 11, "Cu 3d": 6, "La 4f": 6, "the rest": 27}, "states_at_the_fermi_level_per_eV_per_atom_of_its_element": {"La 5d": 0.27, "La 4f": 0.092, "Cu 3d": 0.049, "Al 3p": 0.14, "Si 3p": 0.18}}, "ground_state": {"method": "r²SCAN", "program": "our DFT code", "energy_above_hull_meV_per_atom": 0, "magnetic_order": "none"}, "notes_on_the_results": {"notes": ["Within 1.5 eV of the Fermi level the density of states, per eV and atom and averaged over about 0.1 eV, is highest (0.73) at +1.45 eV. Within 1.5 eV of the Fermi level it is lowest (0.20) at −0.15 eV."]}, "run_times": {"this_property": ["Our DFT code, r²SCAN single point with density of states (16 atoms, 180 k-points, 1,089-point k-mesh for the density of states): 25 s on 16 vCPUs (AMD EPYC)."]}}